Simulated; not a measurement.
{"series": "Adsorption of aniline on TiN(111), beyond DFT", "what_changes": "how the surface is ended", "about": "These values are gathered from the members' own records, and the series may have further members that aren't given here. A pair of members is compared in the methods that have both. The methods disagree on it if two put it in opposite orders, each by more than any stated margin, and it's otherwise too close to tell if one is within that margin. Signs are counted likewise. A percentage is null where the mean size is within the margin. Agreement between methods doesn't show that they're right.", "quantities": [{"quantity": "adsorption energy, in eV", "methods_and_checks": ["Plane-wave PAW DFT, with one adsorbate in a periodic slab's cell. A learned potential proposed the poses, r²SCAN+rVV10 relaxed the best, and the other functionals took its lowest structure, which they relaxed again on metals and left as it was elsewhere, so another form may be lower in them. Each value is for the lowest structure found in which the adsorbate stays whole, counted from the clean slab and the free adsorbate, and is negative for binding. A member that reacted in every start, or in effect in its lowest structure, is missing. Reactions weren't searched for and no barrier was calculated, so a member with no remark on a lower product may be only metastable too. Members can also differ in their cell, as each one's coverage shows, and unlike surfaces in their slab's thickness and in how fully they're ended. The methods beyond DFT are single points on r²SCAN+rVV10's structures. The RPA takes the whole slab and PBEsol's orbitals, and rSE adds renormalised single excitations. A CCSD(T)-corrected value is RPA+rSE's on the slab, or failing that r²SCAN+rVV10's, plus CCSD(T)'s difference from it on a capped cluster."], "members": [{"member": "TiN(111), with a full layer of NH in the places of the next N", "note": "1.1 per nm²; no bond to the surface; in r²SCAN+rVV10 its class is unchecked against measurements; in RPA its class is unchecked against measurements", "RPA": -0.47, "r²SCAN+rVV10": -0.6, "rev-vdW-DF2": -0.5, "vdW-DF2": -0.51}, {"member": "TiN(111), with a full layer of O in the places of the next N", "note": "1.1 per nm²; C bonded to the surface's Ti at 2.45 Å, hydrogen-bonded, with 3 Ti–N bonds of the slab opened; in r²SCAN+rVV10 its class is unchecked against measurements; in RPA its class is unchecked against measurements", "RPA": -0.73, "r²SCAN+rVV10": -0.92, "rev-vdW-DF2": -0.77, "vdW-DF2": -1.12}, {"member": "TiN(111), with a full layer of O in the places of the next N, and H on one O in three", "note": "1.1 per nm²; hydrogen-bonded; in r²SCAN+rVV10 its class is unchecked against measurements; in RPA its class is unchecked against measurements", "RPA": -0.79, "r²SCAN+rVV10": -0.91, "rev-vdW-DF2": -0.86, "vdW-DF2": -0.8}], "agreement": {"margin": 0.05, "all methods": {"on_each_member's_sign": {"agree": 3, "disagree": 0}, "on_each_pair's_order": {"agree": 2, "disagree": 1}}, "r²SCAN+rVV10 against RPA": {"on_each_member's_sign": {"agree": 3, "disagree": 0}, "on_each_pair's_order": {"agree": 2, "disagree": 0, "too_close_to_tell": 1}, "mean_difference": -0.147, "mean_absolute_difference_as_percent_of_the_mean_size": 22.1, "mean_absolute_difference_in_changes_between_members_as_percent_of_their_mean_size": 21.9}, "rev-vdW-DF2 against RPA": {"on_each_member's_sign": {"agree": 3, "disagree": 0}, "on_each_pair's_order": {"agree": 3, "disagree": 0}, "mean_difference": -0.0467, "mean_absolute_difference_as_percent_of_the_mean_size": 7.0, "mean_absolute_difference_in_changes_between_members_as_percent_of_their_mean_size": 12.5}, "vdW-DF2 against RPA": {"on_each_member's_sign": {"agree": 3, "disagree": 0}, "on_each_pair's_order": {"agree": 2, "disagree": 1}, "mean_difference": -0.147, "mean_absolute_difference_as_percent_of_the_mean_size": 22.1, "mean_absolute_difference_in_changes_between_members_as_percent_of_their_mean_size": 118.8}}}]}